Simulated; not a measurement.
{"formula": "RaPb3Cl8", "space_group": "Pm-3m", "property": "orbital make-up of the electronic states", "method": {"name": "r²SCAN+rVV10, with Löwdin's projections of the states", "program": "our DFT code", "known_error": "In our tests on 61 crystals, our DFT code and VASP agreed within 0.05 eV on a centre and 1 point on a share nine times in ten, but another choice of orbitals often changes a share by 10 to 60% of itself, and typically moves a centre by 0.1 eV, or by 0.3 for an early metal's d and 0.7 for a metal's p."}, "notes": ["Our DFT code projects the states on free atoms' orbitals, made orthogonal by Löwdin's method, and our own script averages over energy, so counts and shares are approximate.", "A shell's centre is the mean energy of the middle 80% of its filled states, over all its element's atoms, and its marks are the means around their 10% and 90% points. Its count includes its share of the bonds, so a formally empty shell has one too.", "Energies are from the valence-band top, and states are counted down to −17 eV. A shell may have gaps between its marks, so its centre is a mean and needn't be a level. Weight in a distant band can pull a mark far out, and the centre too.", "The shares of the highest filled and the lowest empty state are means over any states that are degenerate with them. Those within 0.3 eV can differ, since a flatter band nearby can outweigh that state.", "The rest of the states lies in shells that aren't named, such as most elements' outer s, or in no orbital, as between the atoms. Most metals' empty p shells aren't projected on, so their neighbours' counts and shares take in part of that weight.", "The empty d shell of Ra is projected on for the shares, and not for the counts.", "The d shell of Ra is wide enough to take in part of the neighbours' states, so its weight in the filled states can be too high.", "These states are calculated without spin–orbit coupling, which would split Pb 6p.", "The remaining notes are on the crystal's structure and ground state.", "Nearly all the compounds of Ra from which the hull is built are copies of like elements' compounds, so a missing competing phase is likelier than usual.", "Without spin–orbit coupling, the gap in r²SCAN+rVV10 of a halide of Tl or Pb is typically about 10% too narrow.", "With spin–orbit coupling a gap in r²SCAN+rVV10 is usually too narrow, so it needn't be nearer the real one than the gap without."], "structure": {"cell": {"a": 7.089}, "sites": [["Ra", "1a", 0, 0, 0], ["Pb", "3c", 0, 0.5, 0.5], ["Cl", "8g", 0.2582, 0.2582, 0.2582]], "relaxed_in": "r²SCAN+rVV10", "starting_structure": "a guess, made by putting other elements into another crystal's structure, with its cell estimated from like compounds, by learned potentials and a fit to DFT's volumes"}, "values": {"filled_shells": {"Pb 6s": {"electrons_per_atom": 2.0, "centre_eV": -5.76, "lower_mark_eV": -6.9, "upper_mark_eV": -0.5}, "Pb 6p": {"electrons_per_atom": 1.2, "centre_eV": null, "lower_mark_eV": null, "upper_mark_eV": -1.5}, "Cl 3p": {"electrons_per_atom": 5.6, "centre_eV": -1.36, "lower_mark_eV": -2.8, "upper_mark_eV": -0.4}}, "shares_within_0.3_eV_of_the_valence_band_top_percent": {"Cl 3p": 83, "Pb 6s": 16, "the rest": 1}, "shares_within_0.3_eV_of_the_conduction_band_bottom_percent": {"Pb 6p": 79, "Ra 6d": 4, "Cl 3p": 3, "the rest": 14}, "shares_of_the_highest_filled_state_percent": {"Cl 3p": 82, "Pb 6s": 18}, "shares_of_the_lowest_empty_state_percent": {"Pb 6p": 79, "Ra 6d": 6, "Pb 6s": 1, "the rest": 14}}, "ground_state": {"method": "r²SCAN+rVV10", "program": "our DFT code", "energy_above_hull_meV_per_atom": 44, "magnetic_order": "none"}, "notes_on_the_results": {"notes": ["Part of Pb 6p lies far down, among the s bands, which pull its lower mark down to −13.8 eV, and can pull its centre too, which comes out at −4.01 eV, so neither is given as a value."]}, "run_times": {"this_property": ["Our DFT code, r²SCAN+rVV10 single point with density of states, 2 runs (12 atoms, 4×4×4 k-mesh, 8×8×8 k-mesh for the density of states): 11 to 13 s each on 16 vCPUs.", "Of these, the runs added for the analysis of the shells (methods run: r²SCAN+rVV10) used 3.5 vCPU-minutes.", "Of these, the runs added for the analysis of the band edges (methods run: r²SCAN+rVV10) used 2.9 vCPU-minutes.", "A calculation may also rest on runs that weren't added for it."]}}